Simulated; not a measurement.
{"material": "Fm-3m Pt(110) on Pm-3m Ca₃BiN(110)", "family": "metals on semiconductors and insulators", "design": {"substrate": "Ca3BiN", "film": "Pt", "fit": 1}, "method": "One abrupt interface between two stoichiometric slabs in vacuum, at 0 K, with the film strained to the substrate. Indices are on the axes of each space group's standard setting. Each crystal was relaxed beforehand in r²SCAN+rVV10 in VASP. The learned potential PET-MAD ranked its faces and endings, and with D3 chose the arrangement, and but for magnetic metals and some other magnets set the film's thinning and inner displacements and each slab's far face, which DFT holds as they are. r²SCAN+rVV10 in our DFT code (PAW, 480 eV, dipole correction) relaxed up to 6 Å on each side of the interface, and the same atoms of each slab alone, for up to three pairs of endings. The values are those of the pair with the highest work of separation less the cost of its two cuts, which is the potential's less what the bare slabs gain in DFT. Band edges are those of the unstrained bulk crystals in HSE06, plus any spin–orbit shift, lined up by the atoms' potentials in each slab's middle, and followed to the interface along any field there. The spin–orbit shifts of Ca₃BiN are HSE06's own, on that build. They're how far the whole zone's edges move, against the mean potential, when the coupling is turned on.", "check_against_measurements": {"summary": "The barriers were compared with published measurements on 249 pairs, whatever face was measured and with a pair's two barriers related by its measured gap, and were 0.45 eV off for electrons and 0.53 for holes (root mean square), with the largest misses on wide gaps. Their differences between two substrates under one metal beat predicting none, though for electrons only narrowly without the gaps of over 5 eV, but those between two metals on one substrate didn't: they were 0.44 eV off against 0.38, though 70% of those measured at 0.2 eV or more had the right sign. The works were compared with those of 62 pairs, mostly from liquid drops on ceramics or glass and then raised by 28% (the median by which the solid metals' calculated surface energies exceed their liquids' measured surface tensions), and were 0.76 J/m² too high on average, most of all on nitrides, SiC and diamond, and their differences were worse than predicting none (1.04 against 0.54 J/m²). The dipole is unchecked. Where two metals' barriers were calculated to differ by 0.65 eV or more, the measured difference was typically a third of that, so a ranking of metals is the calculation's, and may not hold in real contacts. The 25 electron barriers that were calculated at 0.6 eV or less, with 1.5 eV or more for holes, were 0.5 eV too low on average. About a fifth of the library was added after this comparison: most of its magnets, ordered alloys and semimetals, every crystal of over 24 atoms, and those with Pr, Nd or a noble gas. Eleven electron barriers with those metals, seven of them Cr's, were then 0.77 eV off, or 0.43 without Cr on BN, which was 2.2 eV too low. Three more were stopped unfinished.", "properties": {"electron barrier": {"bar": "missed, with an error in a change of substrate of 0.63 eV, against a bar of 0.40 and 1.31 for predicting no change", "least_change_taken_as_resolved": "0.65 eV"}, "hole barrier": {"bar": "missed, with an error in a change of substrate of 0.80 eV, against a bar of 0.40 and 1.71 for predicting no change", "least_change_taken_as_resolved": "0.8 eV"}}, "failed": {"a barrier's change between two metals on one substrate": "an error of 0.44 eV, against a bar of 0.40 and 0.38 for predicting no change", "work of separation": "an error in a change of 1.04 J/m², against a bar of 0.45 and 0.54 for predicting no change"}}, "known_limit": "Against measurements of liquid metals on crystals with a gap, this method's works of separation did worse than predicting no change. They are those of ideal, clean faces, and can be many times the measured ones, above all on diamond, SiC and nitrides.", "warnings": ["Nothing tests how far the two crystals would react in time, or whether this interface could be grown. Other faces, endings or oxygen contents can give very different values."], "caution": "Some of these results are doubtful; see the notes after them.", "substrate": {"formula": "Ca3BiN", "space_group": "Pm-3m", "lattice_lengths_A": [4.877, 4.877, 4.877], "face": "(110)", "cells_in_the_ending": 1, "outer_planes_before_relaxing": "Ca, CaBiN at 1.7 Å (the cut goes through a plane of Ca₂, and leaves it partly filled, with Ca)", "on_the_relaxed_bare_face": "each element's outermost atom lies at a depth of 0.0 Å for Ca, 1.3 Å for Bi and 1.4 Å for N", "hse06_gap_eV": 0.6, "r2scan_rvv10_gap_without_spin_orbit_coupling_eV": 0.7, "spin_orbit_coupling_included": true, "bare_ionisation_energy_eV": 1.74, "bare_electron_affinity_eV": 1.14}, "film": {"formula": "Pt", "space_group": "Fm-3m", "lattice_lengths_A": [3.935, 3.935, 3.935], "face": "(110)", "cells_in_the_ending": 1, "outer_planes_before_relaxing": "Pt, Pt at 1.4 Å, Pt at 2.8 Å", "note": "The lattice lengths are the unstrained crystal's, and the bare levels the strained film's.", "bare_work_function_eV": 5.44}, "fit": "3 cells of Pt(110) on 1 of Ca₃BiN(110), with [1-1-2] along [001], in 33.6 Å² and 62 atoms; the film is strained by +1.2% and +1.2% in the plane and −1.2% along its normal", "values": {"electron_barrier_eV": null, "hole_barrier_eV": null, "work_of_separation_J_per_m2": 2.65, "shortest_distance_across_A": 2.17, "interface_dipole_eV": null}, "standard_errors": {"electron_barrier_eV": null, "hole_barrier_eV": null, "interface_dipole_eV": null}, "definitions": {"electron_barrier_eV": "The substrate's conduction edge less the Fermi level.", "hole_barrier_eV": "The Fermi level less the substrate's valence edge.", "work_of_separation_J_per_m2": "The energy to part the interface into two relaxed slabs, with the film still strained.", "shortest_distance_across_A": "The shortest distance between an atom of the substrate and one of the film.", "interface_dipole_eV": "How far joining raises the film's levels against the substrate's, from where a common vacuum level puts them.", "standard_errors": "Rough allowances for tied endings, a field in a slab, charge in r²SCAN's bands or a semimetal's gap on the k-mesh. They aren't statistical, and leave out the method's own error."}, "search": ["the learned potential PET-MAD, with D3's dispersion, relaxed 32 placings, and has a work of separation of 2.85 J/m² for this one", "Ca₃BiN ends, before relaxing and in one cell of its face, in Ca, CaBiN at 1.7 Å (the cut goes through a plane of Ca₂, and leaves it partly filled, with Ca)"], "other_endings": [], "bonding": "shortest distance across 2.17 Å (Pt–N, the film's atom first); contacts within 1.17 times their covalent radii and 0.7 Å of both atoms' shortest: Pt–N 3.0 per nm² at 2.17 Å, Pt–Ca 23.8 per nm² at 2.69–3.30 Å, Pt–Bi 5.9 per nm² at 2.81–3.14 Å", "structure": {"cell_A": [[4.877, 0.0, 0.0], [0.0, 6.897, 0.0], [0.0, 0.0, 50.4]], "symbols": "Ca Ca Bi N Ca Ca Ca Bi N Ca Ca Ca Bi N Ca Ca Ca Bi N Ca Ca Ca Bi N Ca Ca Ca Bi N Ca Ca Ca Bi N Ca Pt Pt Pt Pt Pt Pt Pt Pt Pt Pt Pt Pt Pt Pt Pt Pt Pt Pt Pt Pt Pt Pt Pt Pt Pt Pt Pt", "substrate_atoms": 35, "positions_from_the_learned_potential_A": [[2.44, 5.34, 7.61], [0.0, 3.28, 8.93], [4.87, 6.81, 8.97], [2.43, 3.6, 8.97], [2.44, 1.62, 10.5], [2.44, 5.09, 10.8], [0.0, 0.01, 12.39], [4.87, 3.4, 12.4], [2.44, 0.01, 12.4], [2.44, 5.17, 14.1], [2.44, 1.72, 14.1], [0.0, 3.45, 15.82], [0.0, 0.0, 15.82], [2.44, 3.45, 15.82], [2.44, 1.72, 17.54], [2.44, 5.17, 17.54], [0.0, 0.0, 19.27], [0.0, 3.45, 19.27], [2.44, 0.0, 19.27], [2.44, 5.17, 20.99], [2.44, 1.72, 20.99], [0.0, 3.45, 22.72], [0.0, 0.0, 22.72], [2.44, 3.45, 22.72], [2.44, 1.72, 24.44], [2.44, 5.17, 24.44], [4.87, 0.03, 26.11], [4.87, 3.43, 26.13], [2.44, 6.88, 26.13], [2.42, 5.03, 27.75], [2.4, 1.7, 28.06], [4.87, 3.34, 30.0], [4.8, 6.89, 29.31], [2.43, 3.58, 29.67], [2.3, 5.75, 30.73], [2.62, 2.95, 42.79], [0.18, 2.95, 41.65], [4.24, 5.25, 40.15], [0.17, 2.95, 38.79], [2.61, 2.95, 37.45], [0.17, 2.92, 36.05], [2.58, 2.94, 34.62], [0.1, 3.09, 33.28], [2.52, 3.01, 31.7], [4.24, 5.25, 42.79], [1.8, 5.25, 41.65], [0.99, 0.65, 40.15], [1.8, 5.25, 38.79], [4.23, 5.25, 37.45], [1.81, 5.26, 36.12], [4.29, 5.28, 34.77], [1.98, 5.26, 33.43], [4.57, 5.49, 32.15], [0.99, 0.65, 42.79], [3.43, 0.65, 41.65], [2.61, 2.95, 40.15], [3.42, 0.65, 38.79], [0.98, 0.65, 37.45], [3.4, 0.68, 36.01], [0.94, 0.68, 34.58], [3.3, 0.79, 33.18], [0.74, 1.01, 31.78]], "relaxed_positions_A": [[2.44, 5.34, 7.61], [0.0, 3.28, 8.93], [4.87, 6.81, 8.97], [2.43, 3.6, 8.97], [2.44, 1.62, 10.5], [2.44, 5.09, 10.8], [0.0, 0.01, 12.39], [4.87, 3.4, 12.4], [2.44, 0.01, 12.4], [2.44, 5.17, 14.1], [2.44, 1.72, 14.1], [0.0, 3.45, 15.82], [0.0, 0.0, 15.82], [2.44, 3.45, 15.82], [2.44, 1.72, 17.54], [2.44, 5.17, 17.54], [0.0, 0.0, 19.27], [0.0, 3.45, 19.27], [2.44, 0.0, 19.27], [2.44, 5.17, 20.99], [2.44, 1.72, 20.99], [0.0, 3.45, 22.72], [0.0, 0.0, 22.72], [2.44, 3.45, 22.72], [2.44, 1.72, 24.44], [2.44, 5.17, 24.44], [4.88, 0.02, 26.11], [4.87, 3.41, 26.17], [2.44, 6.87, 26.16], [2.42, 5.02, 27.74], [2.39, 1.68, 28.04], [4.87, 3.33, 30.03], [4.79, 6.91, 29.36], [2.42, 3.58, 29.68], [2.3, 5.73, 30.7], [2.61, 3.0, 42.78], [0.17, 3.0, 41.65], [4.23, 5.3, 40.14], [0.16, 3.0, 38.78], [2.6, 3.0, 37.44], [0.16, 2.95, 36.05], [2.56, 2.96, 34.63], [0.09, 3.11, 33.29], [2.54, 3.07, 31.79], [4.24, 5.3, 42.78], [1.8, 5.3, 41.65], [0.98, 0.71, 40.14], [1.79, 5.3, 38.78], [4.23, 5.3, 37.44], [1.79, 5.3, 36.1], [4.29, 5.3, 34.78], [1.97, 5.27, 33.41], [4.55, 5.49, 32.14], [0.99, 0.7, 42.78], [3.42, 0.7, 41.65], [2.6, 3.0, 40.14], [3.41, 0.7, 38.78], [0.97, 0.7, 37.44], [3.39, 0.7, 36.0], [0.93, 0.69, 34.61], [3.3, 0.79, 33.16], [0.79, 1.0, 31.84]], "largest_force_eV_per_A": 0.017}, "notes_on_the_results": {"warnings": ["Ca₃BiN's bare levels, and so the dipole, are those of its partly filled plane, and may be far from a real surface's. So may the line-up, where the crystals hardly bond.", "The Fermi level has reached r²SCAN's own valence band, whose carriers hold it back, so the barriers are less sure. The edges are read just behind the relaxed atoms.", "The comparison with measurements had no search of the whole zone, and took every spin–orbit shift from r²SCAN, so it doesn't test how the edges of Ca₃BiN are found here."], "why_null": "Values of electron_barrier_eV, hole_barrier_eV and interface_dipole_eV that aren't known to be sound are left out."}, "run_times": ["structure search with the learned potential PET-MAD and D3 (62 atoms): 110 s on 16 vCPUs (AMD EPYC).", "r²SCAN+rVV10 potentials and edges of a bulk crystal in our DFT code (5 atoms): 5 s on 16 vCPUs (AMD EPYC).", "HSE06 band edges of a bulk crystal in our DFT code (5 atoms): 7 s on 16 vCPUs (AMD EPYC).", "r²SCAN+rVV10 relaxation of a slab in our DFT code, 3 runs (27 to 62 atoms): 32 to 490 s each on 16 vCPUs (AMD EPYC, Intel Xeon).", "r²SCAN+rVV10 single point of a slab in our DFT code, 3 runs (27 to 62 atoms): 48 to 593 s each on 16 vCPUs (Intel Xeon).", "HSE06 band edges of Ca₃BiN, at listed points and over the zone, in our DFT code (5 atoms): 8 s on 16 vCPUs (AMD EPYC).", "HSE06 band edges of Ca₃BiN over the zone, without and with spin–orbit coupling, each started from r²SCAN, in our DFT code (5 atoms): 58 s on 16 vCPUs (Intel Xeon)."]}